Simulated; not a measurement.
{"series": "Adsorption of single atoms on hydroxylated monoclinic HfO₂(-111), with 2.3 terminal OH and 2.3 bridging OH per nm²", "what_changes": "the element", "about": "These values are gathered from the members' own records, and the series may have further members that aren't given here. A pair of members is compared in the methods that have both. The methods disagree on it if two put it in opposite orders, each by more than any stated margin, and it's otherwise too close to tell if one is within that margin. Signs are counted likewise. A percentage is null where the mean size is within the margin. Agreement between methods doesn't show that they're right.", "quantities": [{"quantity": "adsorption energy, in eV", "methods_and_checks": ["Plane-wave PAW DFT, with one adsorbate in a periodic slab's cell. A learned potential proposed the poses, r²SCAN+rVV10 relaxed the best, and the other functionals took its lowest structure, which they relaxed again on metals and left as it was elsewhere, so another form may be lower in them. Each value is for the lowest structure found in which the adsorbate stays whole, counted from the clean slab and the free adsorbate, and is negative for binding. A member that reacted in every start, or in effect in its lowest structure, is missing. Reactions weren't searched for and no barrier was calculated, so a member with no remark on a lower product may be only metastable too. Members can also differ in their cell, as each one's coverage shows, and unlike surfaces in their slab's thickness and in how fully they're ended."], "members": [{"member": "H", "note": "0.8 per nm²; H bonded to the surface's O at 0.96 Å, with 1 O–H bond of the slab opened; its class is unchecked against measurements", "r²SCAN+rVV10": -0.8, "rev-vdW-DF2": -0.88, "RPBE-D3": -0.66, "HSE06-D3": -0.73, "ωB97M-V": -0.63}, {"member": "N", "note": "0.8 per nm²; N bonded to the surface's Hf at 2.20 Å, with 2 Hf–O bonds of the slab opened, reaching below the outermost atoms; its class is unchecked against measurements", "r²SCAN+rVV10": -1.66, "rev-vdW-DF2": -2.0, "RPBE-D3": -1.8, "HSE06-D3": -1.72, "ωB97M-V": -1.5}, {"member": "O", "note": "0.8 per nm²; O bonded to the surface's Hf at 2.12 Å; its class is unchecked against measurements", "r²SCAN+rVV10": -2.61, "rev-vdW-DF2": -2.84, "RPBE-D3": -2.34, "HSE06-D3": -2.37, "ωB97M-V": -2.41}, {"member": "F", "note": "0.8 per nm²; F bonded to the surface's Hf at 2.03 Å, hydrogen-bonded; its class is unchecked against measurements", "r²SCAN+rVV10": -2.98, "rev-vdW-DF2": -3.04, "RPBE-D3": -2.59, "HSE06-D3": -2.55, "ωB97M-V": -2.54}, {"member": "S", "note": "0.8 per nm²; S bonded to the surface's Hf at 2.59 Å, with 1 Hf–O bond of the slab opened; its class is unchecked against measurements", "r²SCAN+rVV10": -2.26, "rev-vdW-DF2": -2.26, "RPBE-D3": -1.96, "HSE06-D3": -2.33, "ωB97M-V": -2.22}, {"member": "Cl", "note": "0.8 per nm²; Cl bonded to the surface's Hf at 2.54 Å, hydrogen-bonded; its class is unchecked against measurements", "r²SCAN+rVV10": -1.39, "rev-vdW-DF2": -1.3, "RPBE-D3": -1.09, "HSE06-D3": -1.21, "ωB97M-V": -0.91}, {"member": "Br", "note": "0.8 per nm²; Br bonded to the surface's Hf at 2.81 Å, hydrogen-bonded; its class is unchecked against measurements", "r²SCAN+rVV10": -1.08, "rev-vdW-DF2": -1.01, "RPBE-D3": -0.84, "HSE06-D3": -0.98, "ωB97M-V": -0.67}], "agreement": {"margin": 0.05, "all methods": {"on_each_member's_sign": {"agree": 7, "disagree": 0}, "on_each_pair's_order": {"agree": 19, "disagree": 0, "too_close_to_tell": 2}}, "rev-vdW-DF2 against r²SCAN+rVV10": {"on_each_member's_sign": {"agree": 7, "disagree": 0}, "on_each_pair's_order": {"agree": 21, "disagree": 0}, "mean_difference": -0.0786, "mean_absolute_difference_as_percent_of_the_mean_size": 6.8, "mean_absolute_difference_in_changes_between_members_as_percent_of_their_mean_size": 18.8}, "RPBE-D3 against r²SCAN+rVV10": {"on_each_member's_sign": {"agree": 7, "disagree": 0}, "on_each_pair's_order": {"agree": 21, "disagree": 0}, "mean_difference": 0.214, "mean_absolute_difference_as_percent_of_the_mean_size": 13.9, "mean_absolute_difference_in_changes_between_members_as_percent_of_their_mean_size": 18.8}, "HSE06-D3 against r²SCAN+rVV10": {"on_each_member's_sign": {"agree": 7, "disagree": 0}, "on_each_pair's_order": {"agree": 20, "disagree": 0, "too_close_to_tell": 1}, "mean_difference": 0.127, "mean_absolute_difference_as_percent_of_the_mean_size": 9.0, "mean_absolute_difference_in_changes_between_members_as_percent_of_their_mean_size": 21.1}, "ωB97M-V against r²SCAN+rVV10": {"on_each_member's_sign": {"agree": 7, "disagree": 0}, "on_each_pair's_order": {"agree": 20, "disagree": 0, "too_close_to_tell": 1}, "mean_difference": 0.271, "mean_absolute_difference_as_percent_of_the_mean_size": 14.9, "mean_absolute_difference_in_changes_between_members_as_percent_of_their_mean_size": 20.2}}}]}